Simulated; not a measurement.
{"material": "Pm-3m NbO(100) on P2₁2₁2₁ BaGeO₃(001)", "family": "metals on semiconductors and insulators", "design": {"substrate": "BaGeO3", "film": "NbO", "fit": 1}, "method": "One abrupt interface between two stoichiometric slabs in vacuum, at 0 K, with the film strained to the substrate. Indices are on the axes of each space group's standard setting. Each crystal was relaxed beforehand in r²SCAN+rVV10 in VASP. The learned potential PET-MAD ranked its faces and endings, and with D3 chose the arrangement, and but for magnetic metals and some other magnets set the film's thinning and inner displacements and each slab's far face, which DFT holds as they are. r²SCAN+rVV10 in our DFT code (PAW, 480 eV, dipole correction) relaxed up to 6 Å on each side of the interface, and the same atoms of each slab alone, for up to three pairs of endings. The values are those of the pair with the highest work of separation less the cost of its two cuts, which is the potential's less what the bare slabs gain in DFT. Band edges are those of the unstrained bulk crystals in HSE06, plus any spin–orbit shift from r²SCAN in VASP, lined up by the atoms' potentials in each slab's middle, and followed to the interface along any field there.", "check_against_measurements": {"summary": "The barriers were compared with published measurements on 249 pairs, whatever face was measured and with a pair's two barriers related by its measured gap, and were 0.45 eV off for electrons and 0.53 for holes (root mean square), with the largest misses on wide gaps. Their differences between two substrates under one metal beat predicting none, though for electrons only narrowly without the gaps of over 5 eV, but those between two metals on one substrate didn't: they were 0.44 eV off against 0.38, though 70% of those measured at 0.2 eV or more had the right sign. The works were compared with those of 62 pairs, mostly from liquid drops on ceramics or glass and then raised by 28% (the median by which the solid metals' calculated surface energies exceed their liquids' measured surface tensions), and were 0.76 J/m² too high on average, most of all on nitrides, SiC and diamond, and their differences were worse than predicting none (1.04 against 0.54 J/m²). The dipole is unchecked. Where two metals' barriers were calculated to differ by 0.65 eV or more, the measured difference was typically a third of that, so a ranking of metals is the calculation's, and may not hold in real contacts. The 25 electron barriers that were calculated at 0.6 eV or less, with 1.5 eV or more for holes, were 0.5 eV too low on average. About a fifth of the library was added after this comparison: most of its magnets, ordered alloys and semimetals, every crystal of over 24 atoms, and those with Pr, Nd or a noble gas. Eleven electron barriers with those metals, seven of them Cr's, were then 0.77 eV off, or 0.43 without Cr on BN, which was 2.2 eV too low. Three more were stopped unfinished.", "properties": {"electron barrier": {"bar": "missed, with an error in a change of substrate of 0.63 eV, against a bar of 0.40 and 1.31 for predicting no change", "least_change_taken_as_resolved": "0.65 eV"}, "hole barrier": {"bar": "missed, with an error in a change of substrate of 0.80 eV, against a bar of 0.40 and 1.71 for predicting no change", "least_change_taken_as_resolved": "0.8 eV"}}, "failed": {"a barrier's change between two metals on one substrate": "an error of 0.44 eV, against a bar of 0.40 and 0.38 for predicting no change", "work of separation": "an error in a change of 1.04 J/m², against a bar of 0.45 and 0.54 for predicting no change"}}, "warnings": ["Nothing tests how far the two crystals would react in time, or whether this interface could be grown. Other faces, endings or oxygen contents can give very different values."], "caution": "Some of these results are doubtful; see the notes after them.", "substrate": {"formula": "BaGeO3", "space_group": "P2_12_12_1", "lattice_lengths_A": [4.594, 5.7, 12.793], "face": "(001)", "cells_in_the_ending": 1, "outer_planes_before_relaxing": "O, Ba at 0.5 Å, GeO at 1.2 Å, O at 1.6 Å", "on_the_relaxed_bare_face": "each element's outermost atom lies at a depth of 0.0 Å for O, 0.4 Å for Ba and 1.1 Å for Ge", "hse06_gap_eV": 5.51, "r2scan_rvv10_gap_without_spin_orbit_coupling_eV": 4.32, "spin_orbit_coupling_included": true, "bare_ionisation_energy_eV": 6.62, "bare_electron_affinity_eV": 1.11}, "film": {"formula": "NbO", "space_group": "Pm-3m", "lattice_lengths_A": [4.208, 4.208, 4.208], "face": "(100)", "cells_in_the_ending": 1, "outer_planes_before_relaxing": "Nb₂O, NbO₂ at 2.1 Å", "on_the_relaxed_bare_face": "each element's outermost atom lies at a depth of 0.0 Å for O and 0.8 Å for Nb", "note": "The lattice lengths are the unstrained crystal's, and the bare levels the strained film's.", "bare_work_function_eV": 3.1}, "fit": "6 cells of NbO(100) on 4 of BaGeO₃(001), with [011] along [010], in 104.7 Å² and 228 atoms; the film is strained by +2.9% and −4.2% in the plane and +0.3% along its normal", "values": {"electron_barrier_eV": 0.52, "hole_barrier_eV": 4.99, "work_of_separation_J_per_m2": 1.49, "shortest_distance_across_A": 2.0, "interface_dipole_eV": 1.47}, "standard_errors": {}, "definitions": {"electron_barrier_eV": "The substrate's conduction edge less the Fermi level.", "hole_barrier_eV": "The Fermi level less the substrate's valence edge.", "work_of_separation_J_per_m2": "The energy to part the interface into two relaxed slabs, with the film still strained.", "shortest_distance_across_A": "The shortest distance between an atom of the substrate and one of the film.", "interface_dipole_eV": "How far joining raises the film's levels against the substrate's, from where a common vacuum level puts them."}, "search": ["the learned potential PET-MAD, with D3's dispersion, relaxed 32 placings of 2 pairs of endings, and has a work of separation of 1.26 J/m² for this one", "BaGeO₃ ends, before relaxing and in one cell of its face, in O, Ba at 0.5 Å, GeO at 1.2 Å, O at 1.6 Å", "NbO ends, before relaxing and in one cell of its face, in Nb₂O, NbO₂ at 2.1 Å"], "other_endings": ["in the same DFT with NbO ending in NbO₂, Nb₂O at 2.1 Å, which ranks 0.62 J/m² behind: electron barrier 0.83 eV, hole barrier 4.68 eV, dipole +1.04 eV and work of separation 0.92 J/m², with a bare work function of 2.98 eV for NbO and Nb–O nearest across (its joined cell's furthest atom, of O, moved 1.33 Å; less sure, for a rearranged joined cell)"], "bonding": "shortest distance across 2.00 Å (Nb–O, the film's atom first); contacts within 1.17 times their covalent radii and 0.7 Å of both atoms' shortest: Nb–O 7.6 per nm² at 2.00–2.46 Å, Nb–Ge 1.0 per nm² at 2.68 Å, O–Ba 1.9 per nm² at 2.86 Å, Nb–Ba 1.9 per nm² at 3.58–3.90 Å", "structure": {"cell_A": [[0.0, 5.7, 0.0], [-18.375, 0.0, 0.0], [0.0, 0.0, 43.2]], "symbols": "O Ba O Ge O O Ge O Ba O O Ba O Ge O O Ge O Ba O O Ba O Ge O O Ge O Ba O O Ba O Ge O O Ge O Ba O O Ba O Ge O O Ge O Ba O O Ba O Ge O O Ge O Ba O O Ba O Ge O O Ge O Ba O O Ba O Ge O O Ge O Ba O O Ba O Ge O O Ge O Ba O O Ba O Ge O O Ge O Ba O O Ba O Ge O O Ge O Ba O O Ba O Ge O O Ge O Ba O Nb O O Nb Nb O Nb O O Nb Nb O Nb O O Nb Nb O Nb O O Nb Nb O Nb O O Nb Nb O Nb O O Nb Nb O Nb O O Nb Nb O Nb O O Nb Nb O Nb O O Nb Nb O Nb O O Nb Nb O Nb O O Nb Nb O Nb O O Nb Nb O Nb O O Nb Nb O Nb O O Nb Nb O Nb O O Nb Nb O Nb O O Nb Nb O Nb O O Nb Nb O Nb O O Nb Nb O", "substrate_atoms": 120, "positions_from_the_learned_potential_A": [[-12.7, 5.24, 6.53], [-10.48, 1.01, 6.94], [-12.71, 2.3, 7.47], [-13.0, 3.98, 7.65], [-10.2, 4.01, 7.99], [-12.5, 4.43, 9.35], [-10.72, 4.56, 9.62], [-10.43, 0.57, 9.7], [-12.78, 1.8, 10.42], [-10.38, 3.5, 10.92], [-12.61, 0.64, 12.8], [-10.23, 4.67, 13.27], [-12.59, 3.45, 13.93], [-12.29, 1.75, 14.08], [-10.51, 1.65, 14.39], [-12.81, 1.2, 15.72], [-10.0, 1.1, 16.03], [-10.29, 5.1, 16.18], [-12.52, 3.88, 16.84], [-10.31, 2.21, 17.31], [-12.57, 4.87, 19.46], [-10.51, 0.98, 19.64], [-13.01, 2.12, 20.53], [-13.0, 3.84, 20.78], [-10.11, 3.65, 20.99], [-12.34, 4.04, 22.47], [-10.57, 4.39, 22.58], [-10.5, 0.41, 22.42], [-12.94, 1.36, 23.17], [-9.85, 3.43, 23.82], [-8.11, 5.24, 6.53], [-5.88, 1.01, 6.94], [-8.11, 2.3, 7.47], [-8.4, 3.98, 7.65], [-5.61, 4.01, 7.99], [-7.91, 4.43, 9.35], [-6.13, 4.56, 9.62], [-5.83, 0.57, 9.7], [-8.19, 1.8, 10.42], [-5.78, 3.5, 10.92], [-8.02, 0.64, 12.8], [-5.63, 4.67, 13.27], [-7.99, 3.45, 13.93], [-7.7, 1.75, 14.08], [-5.92, 1.65, 14.39], [-8.21, 1.2, 15.72], [-5.4, 1.1, 16.03], [-5.69, 5.1, 16.18], [-7.93, 3.88, 16.84], [-5.72, 2.21, 17.31], [-8.21, 5.01, 19.28], [-5.89, 0.79, 19.4], [-7.8, 2.24, 20.39], [-8.37, 3.86, 20.55], [-5.37, 4.54, 21.26], [-7.85, 4.58, 22.13], [-6.21, 4.42, 22.83], [-5.99, 0.15, 23.79], [-8.21, 1.52, 23.06], [-6.05, 2.99, 23.77], [-3.52, 5.24, 6.53], [-1.29, 1.01, 6.94], [-3.52, 2.3, 7.47], [-3.81, 3.98, 7.65], [-1.01, 4.01, 7.99], [-3.31, 4.43, 9.35], [-1.53, 4.56, 9.62], [-1.24, 0.57, 9.7], [-3.6, 1.8, 10.42], [-1.19, 3.5, 10.92], [-3.42, 0.64, 12.8], [-1.04, 4.67, 13.27], [-3.4, 3.45, 13.93], [-3.11, 1.75, 14.08], [-1.32, 1.65, 14.39], [-3.62, 1.2, 15.72], [-0.81, 1.1, 16.03], [-1.1, 5.1, 16.18], [-3.34, 3.88, 16.84], [-1.13, 2.21, 17.31], [-3.32, 4.84, 19.46], [-1.3, 0.94, 19.61], [-3.84, 2.11, 20.51], [-3.78, 3.82, 20.77], [-0.89, 3.49, 21.0], [-3.12, 3.95, 22.47], [-1.34, 4.23, 22.6], [-1.27, 0.25, 22.42], [-3.7, 1.3, 23.09], [-0.72, 3.16, 23.83], [-17.3, 5.24, 6.53], [-15.07, 1.01, 6.94], [-17.3, 2.3, 7.47], [-17.59, 3.98, 7.65], [-14.79, 4.01, 7.99], [-17.09, 4.43, 9.35], [-15.32, 4.56, 9.62], [-15.02, 0.57, 9.7], [-17.38, 1.8, 10.42], [-14.97, 3.5, 10.92], [-17.21, 0.64, 12.8], [-14.82, 4.67, 13.27], [-17.18, 3.45, 13.93], [-16.89, 1.75, 14.08], [-15.1, 1.65, 14.39], [-17.4, 1.2, 15.72], [-14.59, 1.1, 16.03], [-14.88, 5.1, 16.18], [-17.12, 3.88, 16.84], [-14.91, 2.21, 17.31], [-17.4, 4.99, 19.33], [-15.02, 0.76, 19.38], [-16.95, 2.19, 20.31], [-17.54, 3.79, 20.54], [-14.62, 4.48, 21.27], [-17.08, 4.41, 22.2], [-15.41, 4.34, 22.86], [-15.22, 0.09, 23.79], [-17.39, 1.43, 22.94], [-15.19, 2.89, 23.78], [-7.81, 1.69, 36.54], [-9.35, 0.26, 36.67], [-6.28, 0.26, 36.66], [-6.27, 0.25, 34.64], [-9.35, 0.26, 34.64], [-7.81, 4.54, 34.46], [-7.82, 1.68, 32.37], [-9.35, 0.26, 32.44], [-6.29, 0.26, 32.44], [-6.34, 0.32, 30.31], [-9.27, 0.33, 30.35], [-7.82, 4.54, 30.32], [-7.81, 1.74, 28.16], [-9.34, 0.27, 28.25], [-6.32, 0.28, 28.14], [-6.14, 0.17, 25.97], [-9.41, 0.32, 26.25], [-7.89, 4.62, 25.79], [-13.94, 1.69, 36.54], [-15.47, 0.26, 36.67], [-12.4, 0.26, 36.66], [-12.4, 0.25, 34.64], [-15.48, 0.26, 34.64], [-13.94, 4.54, 34.46], [-13.94, 1.68, 32.37], [-15.47, 0.26, 32.44], [-12.41, 0.26, 32.44], [-12.46, 0.28, 30.36], [-15.42, 0.28, 30.31], [-13.95, 4.51, 30.31], [-13.99, 1.61, 28.16], [-15.45, 0.17, 28.13], [-12.46, 0.15, 28.25], [-12.23, 0.05, 26.24], [-15.5, 0.1, 25.95], [-13.83, 4.43, 25.81], [-10.87, 4.54, 36.54], [-12.41, 3.11, 36.67], [-9.34, 3.11, 36.66], [-9.33, 3.1, 34.64], [-12.41, 3.11, 34.64], [-10.88, 1.69, 34.46], [-10.88, 4.53, 32.37], [-12.41, 3.11, 32.44], [-9.35, 3.11, 32.44], [-9.28, 3.06, 30.32], [-12.48, 3.02, 30.36], [-10.88, 1.67, 30.29], [-10.84, 4.48, 28.1], [-12.39, 3.03, 28.29], [-9.3, 3.15, 28.16], [-9.58, 3.28, 25.91], [-12.38, 2.99, 26.3], [-10.97, 1.59, 25.53], [-1.69, 1.69, 36.54], [-3.22, 0.26, 36.67], [-0.15, 0.26, 36.66], [-0.15, 0.25, 34.64], [-3.23, 0.26, 34.64], [-1.69, 4.54, 34.46], [-1.69, 1.68, 32.37], [-3.22, 0.26, 32.44], [-0.16, 0.26, 32.44], [-0.2, 0.31, 30.35], [-3.17, 0.33, 30.36], [-1.69, 4.55, 30.29], [-1.66, 1.76, 28.18], [-3.3, 0.36, 28.29], [-0.11, 0.28, 28.25], [-0.15, 0.24, 26.26], [-3.16, 0.39, 26.32], [-1.78, 4.7, 25.68], [-17.0, 4.54, 36.54], [-0.16, 3.11, 36.67], [-15.46, 3.11, 36.66], [-15.46, 3.1, 34.64], [-0.16, 3.11, 34.64], [-17.0, 1.69, 34.46], [-17.0, 4.53, 32.37], [-0.16, 3.11, 32.44], [-15.47, 3.11, 32.44], [-15.42, 3.03, 30.31], [-0.2, 3.07, 30.33], [-17.0, 1.67, 30.29], [-16.97, 4.46, 27.96], [-0.15, 3.12, 28.14], [-15.5, 3.02, 28.12], [-15.45, 3.04, 25.96], [-0.27, 3.16, 25.91], [-17.05, 1.64, 25.66], [-4.75, 4.54, 36.54], [-6.28, 3.11, 36.67], [-3.21, 3.11, 36.66], [-3.21, 3.1, 34.64], [-6.29, 3.11, 34.64], [-4.75, 1.69, 34.46], [-4.75, 4.53, 32.37], [-6.29, 3.11, 32.44], [-3.22, 3.11, 32.44], [-3.17, 3.09, 30.36], [-6.35, 3.06, 30.32], [-4.76, 1.71, 30.3], [-4.83, 4.57, 28.05], [-6.3, 3.14, 28.13], [-3.21, 3.2, 28.25], [-3.29, 3.32, 26.23], [-6.26, 3.18, 25.96], [-4.66, 1.75, 25.74]], "relaxed_positions_A": [[-12.7, 5.24, 6.53], [-10.48, 1.01, 6.94], [-12.71, 2.3, 7.47], [-13.0, 3.98, 7.65], [-10.2, 4.01, 7.99], [-12.5, 4.43, 9.35], [-10.72, 4.56, 9.62], [-10.43, 0.57, 9.7], [-12.78, 1.8, 10.42], [-10.38, 3.5, 10.92], [-12.61, 0.64, 12.8], [-10.23, 4.67, 13.27], [-12.59, 3.45, 13.93], [-12.29, 1.75, 14.08], [-10.51, 1.65, 14.39], [-12.81, 1.2, 15.72], [-10.0, 1.1, 16.03], [-10.29, 5.1, 16.18], [-12.52, 3.88, 16.84], [-10.31, 2.21, 17.31], [-12.48, 4.97, 19.43], [-10.44, 0.93, 19.67], [-12.74, 2.25, 20.24], [-12.08, 3.81, 20.66], [-10.26, 3.62, 20.36], [-12.08, 3.77, 22.44], [-11.1, 4.85, 23.65], [-10.69, 0.35, 22.34], [-13.24, 1.45, 22.79], [-9.79, 3.56, 24.03], [-8.11, 5.24, 6.53], [-5.88, 1.01, 6.94], [-8.11, 2.3, 7.47], [-8.4, 3.98, 7.65], [-5.61, 4.01, 7.99], [-7.91, 4.43, 9.35], [-6.13, 4.56, 9.62], [-5.83, 0.57, 9.7], [-8.19, 1.8, 10.42], [-5.78, 3.5, 10.92], [-8.02, 0.64, 12.8], [-5.63, 4.67, 13.27], [-7.99, 3.45, 13.93], [-7.7, 1.75, 14.08], [-5.92, 1.65, 14.39], [-8.21, 1.2, 15.72], [-5.4, 1.1, 16.03], [-5.69, 5.1, 16.18], [-7.93, 3.88, 16.84], [-5.72, 2.21, 17.31], [-8.12, 5.0, 19.17], [-5.94, 0.84, 19.49], [-7.88, 2.28, 20.37], [-8.51, 3.89, 20.44], [-5.5, 4.47, 21.21], [-8.02, 4.62, 22.02], [-6.4, 4.46, 22.76], [-6.13, 0.21, 23.69], [-8.52, 1.59, 22.93], [-6.29, 3.06, 23.78], [-3.52, 5.24, 6.53], [-1.29, 1.01, 6.94], [-3.52, 2.3, 7.47], [-3.81, 3.98, 7.65], [-1.01, 4.01, 7.99], [-3.31, 4.43, 9.35], [-1.53, 4.56, 9.62], [-1.24, 0.57, 9.7], [-3.6, 1.8, 10.42], [-1.19, 3.5, 10.92], [-3.42, 0.64, 12.8], [-1.04, 4.67, 13.27], [-3.4, 3.45, 13.93], [-3.11, 1.75, 14.08], [-1.32, 1.65, 14.39], [-3.62, 1.2, 15.72], [-0.81, 1.1, 16.03], [-1.1, 5.1, 16.18], [-3.34, 3.88, 16.84], [-1.13, 2.21, 17.31], [-3.48, 4.89, 19.37], [-1.32, 0.89, 19.64], [-3.85, 2.15, 20.41], [-3.85, 3.86, 20.72], [-0.89, 3.52, 20.92], [-3.2, 4.04, 22.37], [-1.34, 4.31, 22.67], [-1.37, 0.32, 22.1], [-3.66, 1.28, 22.95], [-1.35, 1.36, 24.85], [-17.3, 5.24, 6.53], [-15.07, 1.01, 6.94], [-17.3, 2.3, 7.47], [-17.59, 3.98, 7.65], [-14.79, 4.01, 7.99], [-17.09, 4.43, 9.35], [-15.32, 4.56, 9.62], [-15.02, 0.57, 9.7], [-17.38, 1.8, 10.42], [-14.97, 3.5, 10.92], [-17.21, 0.64, 12.8], [-14.82, 4.67, 13.27], [-17.18, 3.45, 13.93], [-16.89, 1.75, 14.08], [-15.1, 1.65, 14.39], [-17.4, 1.2, 15.72], [-14.59, 1.1, 16.03], [-14.88, 5.1, 16.18], [-17.12, 3.88, 16.84], [-14.91, 2.21, 17.31], [-17.32, 4.93, 19.24], [-14.88, 0.72, 19.5], [-16.85, 2.21, 20.43], [-17.54, 3.8, 20.54], [-14.42, 4.97, 21.59], [-17.09, 4.52, 22.14], [-15.45, 4.55, 22.89], [-15.48, 0.25, 23.96], [-17.65, 1.56, 23.0], [-15.32, 3.11, 23.88], [-7.8, 1.77, 36.53], [-9.34, 0.34, 36.66], [-6.27, 0.34, 36.65], [-6.26, 0.34, 34.63], [-9.34, 0.34, 34.63], [-7.81, 4.62, 34.45], [-7.81, 1.77, 32.36], [-9.34, 0.34, 32.43], [-6.28, 0.34, 32.43], [-6.29, 0.35, 30.3], [-9.32, 0.36, 30.34], [-7.81, 4.62, 30.25], [-7.78, 1.83, 28.06], [-9.33, 0.37, 28.24], [-6.31, 0.37, 28.13], [-6.1, 0.27, 25.87], [-9.28, 0.41, 26.22], [-7.81, 4.69, 25.79], [-13.93, 1.77, 36.53], [-15.47, 0.34, 36.66], [-12.4, 0.34, 36.65], [-12.39, 0.34, 34.63], [-15.47, 0.34, 34.63], [-13.93, 4.62, 34.45], [-13.93, 1.77, 32.36], [-15.47, 0.34, 32.43], [-12.41, 0.34, 32.43], [-12.4, 0.32, 30.32], [-15.45, 0.33, 30.32], [-13.93, 4.6, 30.24], [-13.95, 1.68, 28.09], [-15.47, 0.3, 28.19], [-12.43, 0.31, 28.21], [-12.12, 0.06, 25.96], [-15.51, 0.26, 26.01], [-13.93, 4.58, 25.98], [-10.87, 4.62, 36.53], [-12.4, 3.19, 36.66], [-9.33, 3.19, 36.65], [-9.33, 3.19, 34.63], [-12.41, 3.19, 34.63], [-10.87, 1.77, 34.45], [-10.87, 4.62, 32.36], [-12.41, 3.19, 32.43], [-9.34, 3.19, 32.43], [-9.34, 3.2, 30.32], [-12.42, 3.16, 30.34], [-10.87, 1.76, 30.26], [-10.88, 4.61, 28.12], [-12.4, 3.14, 28.24], [-9.33, 3.22, 28.2], [-9.44, 3.3, 25.99], [-12.45, 3.08, 26.24], [-10.88, 1.8, 26.02], [-1.68, 1.77, 36.53], [-3.22, 0.34, 36.66], [-0.15, 0.34, 36.65], [-0.14, 0.34, 34.63], [-3.22, 0.34, 34.63], [-1.68, 4.62, 34.45], [-1.68, 1.77, 32.36], [-3.22, 0.34, 32.43], [-0.16, 0.34, 32.43], [-0.15, 0.33, 30.35], [-3.21, 0.36, 30.35], [-1.68, 4.62, 30.28], [-1.69, 1.81, 28.2], [-3.24, 0.38, 28.25], [-0.12, 0.32, 28.26], [-0.23, 0.36, 26.24], [-3.09, 0.47, 26.23], [-1.72, 4.62, 25.97], [-16.99, 4.62, 36.53], [-0.15, 3.19, 36.66], [-15.46, 3.19, 36.65], [-15.45, 3.19, 34.63], [-0.16, 3.19, 34.63], [-16.99, 1.77, 34.45], [-17.0, 4.62, 32.36], [-0.16, 3.19, 32.43], [-15.47, 3.19, 32.43], [-15.45, 3.17, 30.31], [-0.14, 3.19, 30.35], [-16.99, 1.75, 30.26], [-16.94, 4.57, 28.08], [-0.14, 3.21, 28.22], [-15.47, 3.13, 28.17], [-15.44, 3.16, 26.0], [-0.3, 3.14, 26.17], [-17.08, 1.76, 25.79], [-4.74, 4.62, 36.53], [-6.28, 3.19, 36.66], [-3.21, 3.19, 36.65], [-3.2, 3.19, 34.63], [-6.28, 3.19, 34.63], [-4.74, 1.77, 34.45], [-4.75, 4.62, 32.36], [-6.28, 3.19, 32.43], [-3.22, 3.19, 32.43], [-3.24, 3.22, 30.35], [-6.29, 3.19, 30.31], [-4.76, 1.77, 30.25], [-4.82, 4.66, 28.03], [-6.27, 3.2, 28.14], [-3.22, 3.25, 28.26], [-3.33, 3.34, 26.24], [-6.3, 3.19, 25.91], [-4.59, 1.83, 25.59]], "largest_force_eV_per_A": 0.076}, "notes_on_the_results": {"known_limit": "Against measurements of liquid metals on crystals with a gap, this method's works of separation did worse than predicting no change. They are those of ideal, clean faces, and can be many times the measured ones, above all on diamond, SiC and nitrides. ", "warnings": ["The joined cell has rearranged, moving an atom of O in BaGeO₃ by 2.4 Å, and another search could end elsewhere.", "The crystals have begun to react or mix, and the values include that. These atoms have lost at least half of their shortest bonds to their own crystal, and are bonded to the other: 1 O of BaGeO₃ (from Ge to Nb)."]}, "run_times": ["structure search with the learned potential PET-MAD and D3 (228 atoms): 542 s on 16 vCPUs (AMD EPYC).", "r²SCAN+rVV10 potentials and edges of a bulk crystal in our DFT code (20 atoms): 19 s on 16 vCPUs (AMD EPYC).", "HSE06 band edges of a bulk crystal in our DFT code (20 atoms): 12 s on 60 vCPUs (AMD EPYC).", "r²SCAN+rVV10 relaxation of a slab in our DFT code, 7 runs (108 to 228 atoms): 276 to 3,924 s each on 16 vCPUs (AMD EPYC, Intel Xeon).", "r²SCAN+rVV10 single point of a slab in our DFT code, 2 runs (228 atoms): 466 to 812 s each on 60 vCPUs (AMD EPYC, Intel Xeon).", "r²SCAN+rVV10 single point of a slab in our DFT code, 3 runs (108 to 120 atoms): 75 to 115 s each on 16 vCPUs (AMD EPYC, Intel Xeon)."]}